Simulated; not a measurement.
{"what": "One Ar atom of 25 eV hits chlorinated monoclinic HfO₂(-111), with 2.3 terminal Cl and 6.9 bridging Cl per nm², along the normal, as an ion from a plasma would", "aimed_at": "a point 0.1 Å from the highest Hf atom", "series": "Other records change one of the energy, the projectile, the angle, the aim and the surface.", "method": "Born–Oppenheimer dynamics on r²SCAN forces from plane-wave PAW DFT in VASP, at a cutoff of 400 eV, with the PAW files Cl_h, Hf_sv_GW, O_GW_new and Ar_GW, the Γ point, Gaussian smearing of 0.08 eV and no dipole correction. Our script moved the atoms by velocity Verlet, with a varying time step. The slab was relaxed in r²SCAN, to forces of 0.04 eV/Å, and starts at rest, with no thermal or zero-point motion. The Ar arrives as a neutral atom with 25 eV far from the surface, and stands for an ion that has been neutralised on its way in. The atoms at the slab's back are on weak springs, with friction and a mass of at least 16 daltons, so that they take up the shock as a deep solid would. Atoms over 6.5 Å to the side of the first contact have a weaker friction, which takes up what would have spread sideways, unless the projectile has touched them or they're off their sites. Spin-polarised states are tried as atoms come loose. They're also tried every 70 steps while a bond is broken. From 234 fs on, up to 32 more trials come every four steps while a recoil of B, C, N, O, S, Se, Mo or W that has been torn from its bonds has no moment, or has come back with a high spin (when a lower one is tried), and up to 20 of them every ten steps while a bond is broken and there's no spin. A torn recoil counts as loose. If a trial's state is lower, and the atom or group that gains the moment is loose, that gets the difference back as motion, having been pulled back by too high a state. Otherwise the difference is lost. Whatever comes clear of the slab is taken out of the cell, and its energy is corrected for the rest of its way by calculating it and the slab apart. The run ends 60 fs after the last atom had 1 eV or was on its way out, or at a limit of time or steps. It goes on for up to 510 fs after the hardest collision while a halogen, or a projectile heavier than He, is driven in and most of the energy is potential, since it may then rebound. This one first stopped at 234 fs, and was continued in case a displaced atom had been slow only at its turning point. If a bond has changed, an atom other than H is over 2 Å from its place, or the slab has gained or lost an atom, it's then relaxed with its back held, which is a sudden quench.", "surface": "The slab was cut from the bulk crystal, with 3 trilayers, of which the lowest is held. Some of the top layer's O were each exchanged for two Cl, at places that were sought with the learned potential PET-MAD and ranked in r²SCAN+rVV10. Its back has the same ending, which is held too. Its Cl are crowded, as close as about 3 Å, so taking one off also releases strain. For this impact it was repeated sideways, to 2 times the area. The cell is Hf₇₂Cl₄₈O₁₂₀, over 262 Å², and 11.3 Å thick. Here only 84 atoms count as its back, and the rest are free.", "known_errors": "This is one trajectory, and no yield or mean. The first collision changes smoothly with the aim and the energy, but what leaves and what damage stays can change wholly with a shift of a few tenths of an Å, as a real surface's vibrations would bring. The surface is undamaged, where one under a plasma is soon disordered. The electrons stay in their ground state, so an ion's neutralisation energy and any heating of the electrons are left out. Along the part of its path that lies no more than 1 Å outside the slab, Lindhard and Scharff's formula puts the projectile's loss to them at 1.6 eV (6% of its energy), which is only a rough guide for so slow an atom, and ignores the slab's gap, which should lessen it. The usual cells' sizes and frictions were tested with the learned potential NEP89 and a ZBL repulsion, on 780 impacts of Ar at 25 to 75 eV on 13 surfaces, against cells of about 800 to 1,500 atoms, which for the amorphous ones were wider but no deeper. The projectile's fate was the same in 97%, and the energy that it kept differed by a mean 0.4% of the impact's. Where either cell lost an atom off its top, both lost as many in about 70%. The counts of broken bonds differed by 28% of their mean. This sort of impact hasn't been checked against measurements.", "doubts": ["Some of these results are doubtful; see the notes after them."], "depths": "Depths count down from the host's top, which is the highest atom of its own elements in the slab at rest, outside any loose molecule, and are negative above that. Bonds are judged by distance.", "first_atoms_near_the_line_of_flight_in_r²SCAN": [{"atom": "Hf", "depth_Å": 0.02, "off_the_line_by_Å": 0.1, "bonded_to": "3 Cl and 4 O", "its_shortest_bond_Å": 2.02, "Bader_charge_e": 2.55}, {"atom": "O", "depth_Å": 1.53, "off_the_line_by_Å": 1.27, "bonded_to": "3 Hf", "its_shortest_bond_Å": 2.02, "Bader_charge_e": -1.3}, {"atom": "O", "depth_Å": 1.42, "off_the_line_by_Å": 1.76, "bonded_to": "4 Hf", "its_shortest_bond_Å": 2.09, "Bader_charge_e": -1.29}, {"atom": "O", "depth_Å": 3.74, "off_the_line_by_Å": 0.63, "bonded_to": "3 Hf", "its_shortest_bond_Å": 2.04, "Bader_charge_e": -1.28}], "outcome_in_r²SCAN": "The Ar is reflected, and keeps 9.22 eV (36.9% of its energy). Nothing else leaves within 546 fs. No bond is left broken or new.", "the_trajectory_in_r²SCAN": {"fs": 546, "steps": 209, "the_projectile's_greatest_depth_Å": -1.54, "its_closest_approaches_Å": {"Cl": 2.21, "Hf": 1.64, "O": 2.48}, "what_came_clear": [{"what": "Ar", "through": "the top", "clear_after_fs": 100, "kinetic_energy_far_away_eV": 9.22, "degrees_from_the_normal": 14, "turned_by_degrees": 166, "cost_of_the_rest_of_its_way_when_taken_out_eV": 0.01}], "greatest_kinetic_energy_of_one_of_the_slab's_atoms_eV": {"O": {"in_the_trajectory": 0.94, "from_a_head-on_collision_of_two_free_atoms": 20.42}, "Hf": {"in_the_trajectory": 7.78, "from_a_head-on_collision_of_two_free_atoms": 14.94}, "Cl": {"in_the_trajectory": 1.83, "from_a_head-on_collision_of_two_free_atoms": 24.91}}, "where_the_energy_is_at_the_end_eV": {"the_motion_of_all_that_left": 9.22, "the_motion_of_all_that_stayed": 5.04, "potential_energy": 4.84, "taken_up_by_friction": 6.53, "lost_by_the_total's_error": -0.62}, "some_steps": {"columns": ["fs", "the projectile's depth, Å", "its kinetic energy, eV", "its nearest atom, Å", "the slab's kinetic energy, eV", "the potential energy, eV"], "rows": [[1.2, -4.77, 25.03, "Cl 3.71", 0.0, -0.03], [7.1, -4.12, 24.96, "Cl 3.18", 0.0, 0.04], [13.0, -3.47, 24.39, "Cl 2.72", 0.01, 0.61], [19.1, -2.82, 22.25, "Cl 2.36", 0.11, 2.65], [25.6, -2.18, 17.69, "Hf 2.21", 0.9, 6.4], [35.2, -1.55, 1.41, "Hf 1.64", 5.32, 18.41], [36.7, -1.54, 0.82, "Hf 1.66", 6.82, 17.47], [48.8, -2.06, 8.26, "Cl 2.46", 11.21, 5.66], [58.9, -2.68, 8.96, "Cl 2.82", 9.37, 6.82], [68.7, -3.31, 9.16, "Cl 3.15", 9.09, 6.9], [88.2, -4.57, 9.24, "Cl 3.71", 7.51, 8.38], [98.0, -5.2, 9.24, "Cl 4.06", 5.96, 9.9], [138.4, null, null, null, 6.46, 9.02], [516.4, null, null, null, 5.08, 5.16]]}}, "the_hardest_collision": {"about": "The step with the greatest force on the projectile, before anything had left. Its potential energy counts from the slab at rest and the projectile far away, and is a single point in each method on r²SCAN's structures.", "fs": 35.2, "depth_Å": -1.55, "nearest_atom": "Hf", "distance_Å": 1.64, "r²SCAN_force_eV_per_Å": 54.6, "the_projectile's_kinetic_energy_eV": 1.41, "potential_energy_eV": {"r²SCAN": 18.41, "r²SCAN+rVV10": 18.19, "PBEsol": 17.42, "RPBE": 19.26}, "the_methods'_spread": "1.84 eV, which is 7% of the impact's energy", "potential_energy_in_tests_eV": {"r²SCAN with a cutoff of 600 eV": 18.35}}, "starting_structure": {"about": "36 atoms at and beneath the first contact, relaxed in r²SCAN. All places are in Cartesian Å, with x and y from the aim, and z from the host's top. The line of flight crosses x = y = 0 at z = -0.02.", "cell": [[6.925, 11.033, 0.0], [-16.815, 11.033, 0.0], [0.0, 0.0, 25.3]], "r²SCAN_gap_on_these_k-points_eV": 3.57, "atoms": ["Cl -1.21 -3.49 2.14", "Cl -0.54 3.87 2.15", "Cl -2.01 -0.24 1.66", "Cl 1.59 -1.30 1.45", "Cl -4.03 2.37 1.45", "Cl 1.63 1.67 1.11", "O -0.90 1.83 -0.01", "O 4.72 -1.86 -0.01", "Hf -0.09 -0.03 -0.02", "Hf -0.52 -3.80 -0.15", "Hf 0.14 3.57 -0.16", "O -0.89 -1.86 -0.34", "Hf 3.38 2.22 -0.59", "Hf -2.88 -1.45 -0.59", "O 1.46 -3.41 -0.63", "O -4.14 0.25 -0.64", "O 2.12 3.94 -0.63", "Hf 2.80 -1.80 -0.75", "Hf -2.81 1.88 -0.76", "O 3.63 0.19 -1.00", "O -2.62 -3.49 -1.00", "O -1.99 3.88 -1.01", "O -1.76 0.11 -1.42", "O 1.13 -0.56 -1.53", "O 0.14 3.05 -2.29", "O -0.50 -4.32 -2.28", "O 2.88 2.09 -2.64", "O -3.38 -1.59 -2.64", "O -2.60 2.01 -2.88", "O 2.99 -1.66 -2.88", "O -0.95 -1.79 -3.35", "Hf -2.10 -0.01 -3.51", "Hf 0.97 -1.16 -3.56", "O -0.17 0.60 -3.74", "Hf 1.08 2.23 -3.89", "O 2.27 0.39 -4.43"]}, "notes_on_the_results": {"doubts": ["The total energy rose by up to 0.62 eV (2% of the impact's energy)."]}, "run_times": ["r²SCAN relaxation in VASP, 2 runs (240 atoms): 2,219 to 4,920 s each on 32 vCPUs (AMD EPYC).", "single points of a free atom or molecule in VASP, in several spin states (r²SCAN), 2 runs (1 atoms): 32 to 34 s each on 16 vCPUs (AMD EPYC, Intel Xeon).", "a leg of a r²SCAN trajectory in VASP, 10 runs (241 atoms): 3,192 to 7,971 s each on 32 vCPUs (AMD EPYC, Intel Xeon).", "r²SCAN relaxation in VASP, after an impact (240 atoms): 6,542 s on 32 vCPUs (AMD EPYC).", "single points in VASP (r²SCAN, r²SCAN+rVV10, PBEsol, RPBE), 2 runs (240 to 241 atoms): 998 to 1,848 s each on 32 vCPUs (AMD EPYC).", "single points of a free atom or molecule in VASP, in several spin states (r²SCAN, r²SCAN+rVV10, PBEsol, RPBE) (1 atoms): 54 s on 16 vCPUs (AMD EPYC).", "r²SCAN single point in VASP, with Bader's charges by critic2 (240 atoms): 715 s on 32 vCPUs (AMD EPYC).", "single points in VASP, with no result as it ran out of memory, 2 runs: 668 to 2,299 s each on 32 vCPUs (AMD EPYC).", "single points in VASP (r²SCAN, HSE06), 2 runs (240 to 241 atoms): 1,088 to 1,292 s each on 60 vCPUs (AMD EPYC, Intel Xeon).", "single points of a free atom or molecule in VASP, in several spin states (r²SCAN, HSE06) (1 atoms): 52 s on 16 vCPUs (AMD EPYC).", "single point in VASP (r²SCAN), 2 runs (240 to 241 atoms): 1,478 to 1,929 s each on 32 vCPUs (AMD EPYC, Intel Xeon)."]}